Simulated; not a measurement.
{"material": "amorphous Si₉₄Ti₆ oxynitride with 30% N", "family": "silicate, aluminate and oxynitride glasses", "design": {"Al": 0, "Mg": 0, "Sr": 0, "La": 0, "Y": 0, "Sc": 0, "Ta": 0, "Ti": 6, "nitrogen": 30}, "nominal_atomic_percent": {"Si": 34.32, "Ti": 2.19, "O": 44.44, "N": 19.05}, "method": "One small cell of this glass, which a learned potential quenched from the melt. r²SCAN in the DFT code relaxed the atoms without spin, in a cell whose volume the potential had set, and HSE06 was run on the result. A gap lies between a cell's highest filled and lowest empty levels at Γ, so tail and defect states count. The formation energy is from the elements' crystals and O₂ and N₂ molecules, with no correction. The quench is many orders of magnitude faster than any real melt's, and the glass has no hydrogen or pores, so a deposited film may be denser or lighter. This composition may crystallise, unmix or lose nitrogen when it is really melted.", "check_against_measurements": "None of these values has been checked against measurements.", "atoms_in_the_cell": {"N": 16, "O": 36, "Si": 28, "Ti": 2}, "shows_crystalline_order": false, "formation_energy_ev_per_atom": -2.253, "r2scan_gap_ev": 2.841, "hse06_gap_ev": 4.024, "relaxation": {"converged": true, "steps": 6, "energy_change_ev": -0.093, "largest_force_left_ev_per_angstrom": 0.04}, "structure_from_the_learned_potential": {"cubic_cell_side_angstrom": 10.264, "positions_angstrom": {"N": [[6.062, 7.974, 6.012], [0.797, 6.806, 6.546], [2.229, 8.736, 0.171], [5.237, 9.102, 1.004], [5.754, 2.867, 3.891], [3.49, 7.597, 7.216], [1.632, 6.265, 1.569], [0.538, 0.812, 5.682], [6.922, 7.361, 2.738], [6.235, 2.998, 6.772], [1.251, 6.662, 8.953], [4.6, 9.127, 8.92], [6.784, 3.732, 9.49], [2.187, 0.043, 8.042], [0.155, 2.048, 8.032], [10.055, 9.844, 9.254]], "O": [[8.281, 1.513, 9.571], [4.107, 9.917, 6.186], [7.297, 5.167, 5.043], [8.982, 7.307, 4.963], [0.982, 8.506, 4.363], [5.149, 5.5, 6.33], [0.796, 0.564, 2.949], [2.997, 2.239, 2.95], [9.86, 7.794, 0.492], [8.486, 0.418, 7.142], [7.475, 5.326, 7.601], [8.189, 2.182, 5.121], [1.589, 1.171, 0.374], [5.316, 9.316, 3.769], [3.714, 4.767, 2.605], [5.612, 6.497, 8.618], [9.542, 3.63, 10.169], [2.496, 2.51, 6.861], [6.835, 4.799, 2.281], [9.934, 4.784, 7.923], [8.927, 7.408, 8.364], [2.832, 5.062, 7.317], [0.715, 3.704, 2.316], [7.478, 6.182, 0.155], [5.871, 1.113, 9.134], [0.737, 5.825, 4.03], [7.798, 2.528, 1.604], [1.802, 3.685, 9.203], [5.168, 2.916, 1.524], [6.327, 0.56, 5.519], [7.464, 9.17, 9.67], [4.102, 7.341, 2.77], [3.915, 6.717, 0.393], [4.311, 3.214, 8.641], [9.012, 10.002, 4.456], [9.214, 5.77, 2.143]], "Si": [[5.456, 9.472, 5.373], [3.348, 6.194, 1.88], [0.48, 5.333, 2.492], [6.807, 5.465, 9.106], [8.988, 8.538, 9.562], [9.276, 0.883, 8.493], [8.078, 2.923, 0.033], [6.555, 3.23, 2.369], [4.259, 3.219, 2.861], [9.009, 0.87, 5.652], [10.138, 6.411, 7.939], [0.335, 7.099, 4.952], [1.418, 1.304, 7.071], [6.526, 2.142, 5.287], [5.106, 6.95, 7.09], [5.822, 2.647, 8.492], [2.909, 3.618, 7.997], [3.539, 9.312, 7.584], [6.562, 4.67, 6.408], [3.94, 8.359, 0.076], [1.183, 7.322, 0.263], [5.454, 8.287, 2.519], [2.215, 6.549, 7.502], [1.475, 10.103, 9.657], [0.404, 10.023, 4.297], [7.657, 6.095, 1.797], [0.224, 3.559, 8.835], [5.938, 9.814, 9.752]], "Ti": [[1.428, 2.003, 2.043], [7.249, 6.981, 4.701]]}}, "structure_relaxed_by_dft": {"cubic_cell_side_angstrom": 10.264, "positions_angstrom": {"N": [[6.05, 7.975, 6.028], [0.789, 6.823, 6.551], [2.224, 8.749, 0.162], [5.243, 9.088, 1.011], [5.761, 2.842, 3.856], [3.482, 7.609, 7.229], [1.637, 6.272, 1.589], [0.54, 0.813, 5.682], [6.931, 7.325, 2.77], [6.246, 3.006, 6.771], [1.245, 6.657, 8.962], [4.604, 9.127, 8.925], [6.771, 3.735, 9.504], [2.193, 0.062, 8.044], [0.157, 2.042, 8.034], [10.053, 9.847, 9.24]], "O": [[8.257, 1.52, 9.52], [4.09, 9.924, 6.18], [7.273, 5.2, 5.055], [8.977, 7.318, 4.974], [0.965, 8.503, 4.356], [5.144, 5.504, 6.369], [0.804, 0.571, 2.962], [3.023, 2.203, 2.928], [9.864, 7.794, 0.492], [8.489, 0.424, 7.11], [7.464, 5.327, 7.619], [8.185, 2.185, 5.097], [1.586, 1.183, 0.383], [5.368, 9.305, 3.779], [3.714, 4.75, 2.581], [5.608, 6.506, 8.654], [9.538, 3.618, 10.158], [2.497, 2.529, 6.856], [6.837, 4.766, 2.251], [9.923, 4.786, 7.917], [8.925, 7.413, 8.355], [2.825, 5.075, 7.308], [0.746, 3.705, 2.321], [7.484, 6.179, 0.166], [5.858, 1.107, 9.128], [0.719, 5.814, 4.042], [7.809, 2.485, 1.588], [1.796, 3.705, 9.195], [5.171, 2.909, 1.498], [6.314, 0.569, 5.53], [7.475, 9.167, 9.687], [4.132, 7.316, 2.786], [3.894, 6.728, 0.396], [4.31, 3.22, 8.634], [9.008, 10.03, 4.439], [9.217, 5.742, 2.142]], "Si": [[5.451, 9.473, 5.388], [3.354, 6.194, 1.88], [0.488, 5.323, 2.501], [6.803, 5.47, 9.12], [9.003, 8.537, 9.561], [9.267, 0.878, 8.466], [8.076, 2.911, 0.025], [6.562, 3.195, 2.332], [4.266, 3.209, 2.824], [9.022, 0.888, 5.637], [10.135, 6.408, 7.945], [0.33, 7.098, 4.957], [1.422, 1.324, 7.061], [6.528, 2.15, 5.281], [5.099, 6.957, 7.119], [5.819, 2.645, 8.496], [2.903, 3.631, 7.993], [3.531, 9.326, 7.589], [6.552, 4.686, 6.428], [3.933, 8.367, 0.081], [1.189, 7.323, 0.269], [5.474, 8.27, 2.53], [2.209, 6.558, 7.509], [1.47, 10.122, 9.651], [0.395, 10.02, 4.304], [7.661, 6.073, 1.806], [0.222, 3.564, 8.826], [5.939, 9.808, 9.765]], "Ti": [[1.441, 1.987, 2.051], [7.254, 7.0, 4.718]]}}, "run_times": ["a learned potential's quench at 7 K/ps in LAMMPS, 4 melts to a run, 4 runs (397 to 400 atoms): 4,153 to 4,520 s each on 4 vCPUs (AMD EPYC).", "a learned potential's quench of 6 small cells in LAMMPS (82 atoms): 222 s on 4 vCPUs (AMD EPYC).", "r²SCAN relaxation, 6 runs (77 to 82 atoms): 24 to 50 s each on 16 vCPUs (AMD EPYC).", "r²SCAN single point, 6 runs (77 to 82 atoms): 6 to 12 s each on 16 vCPUs (AMD EPYC).", "HSE06 single point, 6 runs (77 to 82 atoms): 17 to 22 s each on 16 vCPUs (AMD EPYC)."]}